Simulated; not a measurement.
{"material": "Fm-3m ZrO₂(110) on C2/c BiO₂(100)", "family": "junctions of semiconductors and insulators", "design": {"substrate": "BiO2", "film": "ZrO2 Fm-3m", "fit": 1}, "method": "One abrupt interface between two stoichiometric slabs in vacuum, at 0 K, with the film strained to the substrate. Indices are on the axes of each space group's standard setting. Each crystal was relaxed beforehand in r²SCAN+rVV10 in VASP. The learned potential PET-MAD ranked its faces and endings, and with D3 chose the arrangement, and but for magnetic metals and some other magnets set the film's thinning and inner displacements and each slab's far face, which DFT holds as they are. r²SCAN+rVV10 in our DFT code (PAW, 480 eV, dipole correction) relaxed up to 6 Å on each side of the interface, and the same atoms of each slab alone, for up to three pairs of endings. The values are those of the pair with the highest work of separation less the cost of its two cuts, which is the potential's less what the bare slabs gain in DFT. Band edges are those of the unstrained bulk crystals in HSE06, plus any spin–orbit shift from r²SCAN in VASP, lined up by the atoms' potentials in each slab's middle, and followed to the interface along any field there.", "check_against_measurements": {"summary": "The valence offsets were compared with published measurements on 103 pairs, whatever face was measured, and the conduction offsets on 40, many of them derived from measured gaps. They were 0.91 and 0.93 eV off (root mean square). Half of the valence offsets were within 0.38 eV, but 19 missed by over 1 eV, and the worst by 3.9 eV. Sorted afterwards, those with a face that is said to be made neutral by a partly filled plane, or with a warning of a field, did no better than predicting no change, and those with a gap of over 6 eV were about 1.2 eV off. The work and the dipole are unchecked. About a fifth of the library was added after this comparison: most of its magnets, ordered alloys and semimetals, every crystal of over 24 atoms, and those with Pr, Nd or a noble gas.", "properties": {"valence offset": {"bar": "missed, with a mean error in a change of 0.92 eV, against a bar of 0.35 and 1.76 for predicting no change", "least_change_taken_as_resolved": "0.95 eV"}, "conduction offset": {"bar": "missed, with a mean error in a change of 0.70 eV, against a bar of 0.35 and 1.42 for predicting no change", "least_change_taken_as_resolved": "0.95 eV"}}}, "known_limit": "Our DFT code often warns that a k-mesh, which is shifted off Γ, lacks the crystal's symmetry. For 107 bulk crystals with that warning, the HSE06 gaps were within 0.1 eV of VASP's. Its effect on the slabs is untested.", "warnings": ["Nothing tests how far the two crystals would react in time, or whether this interface could be grown. Other faces, endings or oxygen contents can give very different values."], "caution": "Some of these results are doubtful; see the notes after them.", "substrate": {"formula": "BiO2", "space_group": "C2/c", "lattice_lengths_A": [12.357, 5.165, 5.562], "face": "(100)", "cells_in_the_ending": 1, "outer_planes_before_relaxing": "Bi, O₂ at 1.1 Å, O₂ at 2.1 Å, Bi₂ at 2.9 Å (the cut goes through a plane of Bi₂, and leaves it partly filled, with Bi)", "on_the_relaxed_bare_face": "each element's outermost atom lies at a depth of 0.0 Å for Bi and 0.5 Å for O", "hse06_gap_eV": 2.31, "r2scan_rvv10_gap_without_spin_orbit_coupling_eV": 1.63, "spin_orbit_coupling_included": true, "bare_ionisation_energy_eV": 6.28, "bare_electron_affinity_eV": 3.97}, "film": {"formula": "ZrO2", "space_group": "Fm-3m", "lattice_lengths_A": [5.081, 5.081, 5.081], "face": "(110)", "cells_in_the_ending": 1, "outer_planes_before_relaxing": "ZrO₂, ZrO₂ at 1.8 Å", "on_the_relaxed_bare_face": "each element's outermost atom lies at a depth of 0.0 Å for O and 0.3 Å for Zr", "note": "The lattice lengths are the unstrained crystal's, and the bare levels the strained film's.", "hse06_gap_eV": 5.0, "r2scan_rvv10_gap_without_spin_orbit_coupling_eV": 3.89, "spin_orbit_coupling_included": true, "bare_ionisation_energy_eV": 6.51, "bare_electron_affinity_eV": 1.52}, "fit": "3 cells of ZrO₂(110) on 2 of BiO₂(100), with [001] along [010], in 57.5 Å² and 195 atoms; the film is strained by +3.2% and +1.7% in the plane and −2.0% along its normal", "values": {"valence_offset_eV": 0.15, "conduction_offset_eV": 2.84, "work_of_separation_J_per_m2": 1.25, "shortest_distance_across_A": 2.07, "interface_dipole_eV": 0.38, "alignment": "staggered (type II), with the lower conduction edge in BiO₂ and the higher valence edge in ZrO₂"}, "standard_errors": {}, "definitions": {"valence_offset_eV": "The film's valence edge less the substrate's.", "conduction_offset_eV": "The film's conduction edge less the substrate's.", "work_of_separation_J_per_m2": "The energy to part the interface into two relaxed slabs, with the film still strained.", "shortest_distance_across_A": "The shortest distance between an atom of the substrate and one of the film.", "interface_dipole_eV": "How far joining raises the film's levels against the substrate's, from where a common vacuum level puts them."}, "search": ["the learned potential PET-MAD, with D3's dispersion, relaxed 32 placings, and has a work of separation of 1.33 J/m² for this one", "BiO₂ ends, before relaxing and in one cell of its face, in Bi, O₂ at 1.1 Å, O₂ at 2.1 Å, Bi₂ at 2.9 Å (the cut goes through a plane of Bi₂, and leaves it partly filled, with Bi)", "ZrO₂ ends, before relaxing and in one cell of its face, in ZrO₂, ZrO₂ at 1.8 Å"], "other_endings": [], "bonding": "shortest distance across 2.07 Å (Zr–O, the film's atom first); contacts within 1.17 times their covalent radii and 0.7 Å of both atoms' shortest: Zr–O 7.0 per nm² at 2.07–2.58 Å, O–Bi 7.0 per nm² at 2.13–2.47 Å", "structure": {"cell_A": [[5.165, 0.0, 0.0], [0.0, 11.125, 0.0], [0.0, 0.0, 56.0]], "symbols": "Bi O O O O Bi Bi O O O O Bi Bi O O O O Bi Bi O O O O Bi Bi O O O O Bi Bi O O O O Bi Bi O O O O Bi Bi O O O O Bi Bi O O O O Bi Bi O O O O Bi Bi O O O O Bi Bi O O O O Bi Bi O O O O Bi Bi O O O O Bi Bi O O O O Bi Bi O O O O Bi Zr O O Zr O O Zr O O Zr O O Zr O O Zr O O Zr O O Zr O O Zr O O Zr O O Zr O O Zr O O Zr O O Zr O O Zr O O Zr O O Zr O O Zr O O Zr O O Zr O O Zr O O Zr O O Zr O O Zr O O Zr O O Zr O O Zr O O Zr O O Zr O O Zr O O Zr O O Zr O O Zr O O", "substrate_atoms": 96, "positions_from_the_learned_potential_A": [[3.7, 1.94, 7.15], [4.63, 3.8, 7.62], [0.4, 1.13, 7.68], [3.01, 0.51, 8.77], [2.36, 3.05, 8.65], [3.93, 4.29, 9.48], [1.23, 1.48, 9.53], [4.84, 2.61, 10.41], [0.38, 5.33, 10.37], [3.03, 4.74, 11.29], [2.12, 1.96, 11.34], [1.36, 3.85, 12.42], [3.8, 1.07, 12.42], [2.14, 0.16, 13.52], [3.02, 2.94, 13.52], [0.33, 2.33, 14.49], [4.83, 5.12, 14.49], [1.29, 0.66, 15.35], [3.87, 3.44, 15.35], [2.25, 4.54, 16.21], [2.92, 1.76, 16.21], [0.44, 1.15, 17.18], [4.73, 3.93, 17.18], [3.95, 0.25, 18.28], [1.22, 3.03, 18.28], [4.73, 2.13, 19.38], [0.44, 4.91, 19.38], [2.92, 4.3, 20.35], [2.25, 1.52, 20.35], [3.87, 2.62, 21.21], [1.29, 5.4, 21.21], [4.83, 0.94, 22.07], [0.33, 3.72, 22.07], [3.02, 3.11, 23.04], [2.14, 0.33, 23.04], [1.36, 2.21, 24.14], [3.8, 4.99, 24.14], [2.1, 4.11, 25.35], [3.05, 1.34, 25.27], [0.32, 0.73, 26.35], [4.73, 3.53, 26.55], [1.28, 4.49, 27.27], [3.84, 1.78, 27.16], [2.13, 2.71, 27.97], [2.86, 11.06, 27.76], [0.45, 5.26, 29.17], [4.48, 1.52, 29.2], [1.87, 0.57, 29.58], [3.7, 7.5, 7.15], [4.63, 9.36, 7.62], [0.4, 6.69, 7.68], [3.01, 6.08, 8.77], [2.36, 8.61, 8.65], [3.93, 9.85, 9.48], [1.23, 7.04, 9.53], [4.84, 8.17, 10.41], [0.38, 10.89, 10.37], [3.03, 10.31, 11.29], [2.12, 7.52, 11.34], [1.36, 9.41, 12.42], [3.8, 6.63, 12.42], [2.14, 5.73, 13.52], [3.02, 8.51, 13.52], [0.33, 7.9, 14.49], [4.83, 10.68, 14.49], [1.29, 6.22, 15.35], [3.87, 9.0, 15.35], [2.25, 10.1, 16.21], [2.92, 7.32, 16.21], [0.44, 6.71, 17.18], [4.73, 9.49, 17.18], [3.95, 5.81, 18.28], [1.22, 8.59, 18.28], [4.73, 7.69, 19.38], [0.44, 10.47, 19.38], [2.92, 9.86, 20.35], [2.25, 7.08, 20.35], [3.87, 8.18, 21.21], [1.29, 10.96, 21.21], [4.83, 6.5, 22.07], [0.33, 9.28, 22.07], [3.02, 8.67, 23.04], [2.14, 5.89, 23.04], [1.36, 7.77, 24.14], [3.8, 10.55, 24.14], [1.97, 9.78, 25.05], [3.11, 6.86, 25.16], [0.3, 6.16, 26.36], [4.65, 9.08, 26.12], [1.17, 10.04, 26.92], [3.89, 7.36, 27.03], [1.96, 8.17, 27.24], [2.86, 5.73, 28.0], [0.68, 10.04, 28.95], [4.09, 8.03, 29.07], [1.7, 7.12, 29.39], [4.35, 1.43, 48.54], [0.53, 3.28, 48.82], [3.27, 3.28, 48.85], [1.82, 3.28, 47.28], [2.98, 1.43, 47.05], [0.45, 1.42, 47.01], [4.71, 1.44, 45.09], [1.14, 3.27, 45.27], [3.76, 3.29, 45.12], [2.09, 3.28, 43.43], [3.37, 1.43, 43.43], [0.82, 1.43, 43.43], [4.68, 1.43, 41.67], [0.79, 3.28, 41.67], [3.4, 3.28, 41.67], [2.09, 3.28, 39.91], [3.37, 1.43, 39.91], [0.82, 1.43, 39.91], [4.68, 1.43, 38.15], [0.79, 3.28, 38.15], [3.4, 3.28, 38.15], [2.09, 3.28, 36.39], [3.37, 1.43, 36.39], [0.82, 1.43, 36.39], [4.65, 1.5, 34.63], [0.54, 3.33, 34.69], [3.16, 3.19, 34.62], [2.11, 3.39, 32.78], [3.46, 1.35, 32.8], [0.96, 1.53, 32.94], [4.68, 1.79, 31.23], [0.71, 3.36, 31.18], [3.36, 3.4, 31.14], [4.35, 5.13, 48.54], [0.53, 6.98, 48.82], [3.27, 6.99, 48.85], [1.82, 6.99, 47.28], [2.98, 5.13, 47.05], [0.45, 5.13, 47.01], [4.71, 5.15, 45.09], [1.14, 6.98, 45.27], [3.76, 6.99, 45.12], [2.09, 6.99, 43.43], [3.37, 5.14, 43.43], [0.82, 5.13, 43.43], [4.68, 5.14, 41.67], [0.79, 6.99, 41.67], [3.4, 6.99, 41.67], [2.09, 6.99, 39.91], [3.37, 5.14, 39.91], [0.82, 5.13, 39.91], [4.68, 5.14, 38.15], [0.79, 6.99, 38.15], [3.4, 6.99, 38.15], [2.09, 6.99, 36.39], [3.37, 5.14, 36.39], [0.82, 5.13, 36.39], [4.67, 5.17, 34.67], [0.57, 6.98, 34.64], [3.17, 7.05, 34.63], [2.03, 7.02, 32.84], [3.51, 5.12, 32.99], [0.93, 5.16, 32.87], [4.69, 5.13, 31.19], [0.34, 7.13, 31.33], [2.93, 6.44, 31.03], [4.35, 8.84, 48.54], [0.53, 10.69, 48.82], [3.27, 10.7, 48.85], [1.82, 10.69, 47.28], [2.98, 8.84, 47.05], [0.45, 8.84, 47.01], [4.71, 8.86, 45.09], [1.14, 10.69, 45.27], [3.76, 10.7, 45.12], [2.09, 10.7, 43.43], [3.37, 8.84, 43.43], [0.82, 8.84, 43.43], [4.68, 8.84, 41.67], [0.79, 10.7, 41.67], [3.4, 10.7, 41.67], [2.09, 10.7, 39.91], [3.37, 8.84, 39.91], [0.82, 8.84, 39.91], [4.68, 8.84, 38.15], [0.79, 10.7, 38.15], [3.4, 10.7, 38.15], [2.09, 10.7, 36.39], [3.37, 8.84, 36.39], [0.82, 8.84, 36.39], [4.63, 8.84, 34.56], [0.51, 10.74, 34.62], [3.12, 10.61, 34.58], [1.94, 10.73, 32.88], [3.6, 8.68, 32.71], [1.04, 8.89, 32.98], [4.56, 9.06, 30.93], [0.3, 10.85, 31.36], [2.88, 10.3, 30.91]], "relaxed_positions_A": [[3.7, 1.94, 7.15], [4.63, 3.8, 7.62], [0.4, 1.13, 7.68], [3.01, 0.51, 8.77], [2.36, 3.05, 8.65], [3.93, 4.29, 9.48], [1.23, 1.48, 9.53], [4.84, 2.61, 10.41], [0.38, 5.33, 10.37], [3.03, 4.74, 11.29], [2.12, 1.96, 11.34], [1.36, 3.85, 12.42], [3.8, 1.07, 12.42], [2.14, 0.16, 13.52], [3.02, 2.94, 13.52], [0.33, 2.33, 14.49], [4.83, 5.12, 14.49], [1.29, 0.66, 15.35], [3.87, 3.44, 15.35], [2.25, 4.54, 16.21], [2.92, 1.76, 16.21], [0.44, 1.15, 17.18], [4.73, 3.93, 17.18], [3.95, 0.25, 18.28], [1.22, 3.03, 18.28], [4.73, 2.13, 19.38], [0.44, 4.91, 19.38], [2.92, 4.3, 20.35], [2.25, 1.52, 20.35], [3.87, 2.62, 21.21], [1.29, 5.4, 21.21], [4.83, 0.94, 22.07], [0.33, 3.72, 22.07], [3.02, 3.11, 23.04], [2.14, 0.33, 23.04], [1.36, 2.21, 24.14], [3.8, 4.99, 24.14], [2.1, 4.1, 25.32], [3.04, 1.34, 25.26], [0.28, 0.69, 26.29], [4.76, 3.48, 26.47], [1.26, 4.49, 27.24], [3.84, 1.76, 27.15], [2.12, 2.7, 27.93], [2.85, 11.05, 27.72], [0.44, 5.24, 29.12], [4.5, 1.51, 29.15], [1.86, 0.53, 29.57], [3.7, 7.5, 7.15], [4.63, 9.36, 7.62], [0.4, 6.69, 7.68], [3.01, 6.08, 8.77], [2.36, 8.61, 8.65], [3.93, 9.85, 9.48], [1.23, 7.04, 9.53], [4.84, 8.17, 10.41], [0.38, 10.89, 10.37], [3.03, 10.31, 11.29], [2.12, 7.52, 11.34], [1.36, 9.41, 12.42], [3.8, 6.63, 12.42], [2.14, 5.73, 13.52], [3.02, 8.51, 13.52], [0.33, 7.9, 14.49], [4.83, 10.68, 14.49], [1.29, 6.22, 15.35], [3.87, 9.0, 15.35], [2.25, 10.1, 16.21], [2.92, 7.32, 16.21], [0.44, 6.71, 17.18], [4.73, 9.49, 17.18], [3.95, 5.81, 18.28], [1.22, 8.59, 18.28], [4.73, 7.69, 19.38], [0.44, 10.47, 19.38], [2.92, 9.86, 20.35], [2.25, 7.08, 20.35], [3.87, 8.18, 21.21], [1.29, 10.96, 21.21], [4.83, 6.5, 22.07], [0.33, 9.28, 22.07], [3.02, 8.67, 23.04], [2.14, 5.89, 23.04], [1.36, 7.77, 24.14], [3.8, 10.55, 24.14], [1.97, 9.78, 25.03], [3.11, 6.86, 25.13], [0.26, 6.12, 26.29], [4.66, 9.05, 26.07], [1.16, 10.03, 26.89], [3.89, 7.35, 27.01], [1.94, 8.15, 27.18], [2.86, 5.7, 27.95], [0.68, 10.02, 28.92], [4.09, 8.0, 29.01], [1.68, 7.1, 29.37], [4.32, 1.41, 48.5], [0.5, 3.26, 48.79], [3.24, 3.27, 48.81], [1.79, 3.27, 47.25], [2.95, 1.41, 47.01], [0.42, 1.41, 46.98], [4.68, 1.43, 45.05], [1.11, 3.26, 45.23], [3.73, 3.27, 45.08], [2.07, 3.27, 43.4], [3.34, 1.41, 43.4], [0.79, 1.41, 43.4], [4.65, 1.42, 41.64], [0.76, 3.27, 41.64], [3.37, 3.27, 41.64], [2.07, 3.27, 39.88], [3.34, 1.41, 39.88], [0.79, 1.41, 39.88], [4.65, 1.42, 38.12], [0.76, 3.27, 38.12], [3.37, 3.27, 38.12], [2.07, 3.27, 36.35], [3.34, 1.41, 36.35], [0.79, 1.41, 36.35], [4.62, 1.49, 34.61], [0.53, 3.31, 34.64], [3.16, 3.19, 34.58], [2.08, 3.37, 32.75], [3.43, 1.32, 32.76], [0.92, 1.52, 32.9], [4.65, 1.77, 31.2], [0.69, 3.35, 31.13], [3.33, 3.38, 31.1], [4.32, 5.12, 48.5], [0.5, 6.97, 48.79], [3.24, 6.97, 48.81], [1.79, 6.97, 47.25], [2.95, 5.12, 47.01], [0.42, 5.12, 46.98], [4.68, 5.14, 45.05], [1.11, 6.96, 45.23], [3.73, 6.98, 45.08], [2.07, 6.98, 43.4], [3.34, 5.12, 43.4], [0.79, 5.12, 43.4], [4.65, 5.12, 41.64], [0.76, 6.98, 41.64], [3.37, 6.98, 41.64], [2.07, 6.98, 39.88], [3.34, 5.12, 39.88], [0.79, 5.12, 39.88], [4.65, 5.12, 38.12], [0.76, 6.98, 38.12], [3.37, 6.98, 38.12], [2.07, 6.98, 36.35], [3.34, 5.12, 36.35], [0.79, 5.12, 36.35], [4.64, 5.14, 34.64], [0.55, 6.97, 34.58], [3.15, 7.04, 34.59], [2.01, 7.0, 32.81], [3.5, 5.12, 32.94], [0.91, 5.14, 32.83], [4.66, 5.11, 31.17], [0.32, 7.09, 31.27], [2.9, 6.42, 30.98], [4.32, 8.83, 48.5], [0.5, 10.68, 48.79], [3.24, 10.68, 48.81], [1.79, 10.68, 47.25], [2.95, 8.83, 47.01], [0.42, 8.82, 46.98], [4.68, 8.84, 45.05], [1.11, 10.67, 45.23], [3.73, 10.69, 45.08], [2.07, 10.69, 43.4], [3.34, 8.83, 43.4], [0.79, 8.83, 43.4], [4.65, 8.83, 41.64], [0.76, 10.68, 41.64], [3.37, 10.68, 41.64], [2.07, 10.69, 39.88], [3.34, 8.83, 39.88], [0.79, 8.83, 39.88], [4.65, 8.83, 38.12], [0.76, 10.68, 38.12], [3.37, 10.68, 38.12], [2.07, 10.69, 36.35], [3.34, 8.83, 36.35], [0.79, 8.83, 36.35], [4.6, 8.82, 34.56], [0.5, 10.72, 34.57], [3.11, 10.59, 34.54], [1.91, 10.73, 32.86], [3.58, 8.65, 32.67], [1.01, 8.88, 32.89], [4.57, 9.04, 30.93], [0.29, 10.85, 31.3], [2.87, 10.27, 30.87]], "largest_force_eV_per_A": 0.075}, "notes_on_the_results": {"warnings": ["BiO₂'s bare levels, and so the dipole, are those of its partly filled plane, and may be far from a real surface's. So may the line-up, where the crystals hardly bond.", "The crystals have begun to react or mix, and the values include that. These atoms have lost at least half of their shortest bonds to their own crystal, and are bonded to the other: 1 O of BiO₂ (from Bi to Zr)."]}, "run_times": ["structure search with the learned potential PET-MAD and D3 (195 atoms): 725 s on 16 vCPUs (AMD EPYC).", "r²SCAN+rVV10 potentials and edges of a bulk crystal in our DFT code, 2 runs (3 to 12 atoms): 3 to 20 s each on 16 vCPUs (AMD EPYC).", "HSE06 band edges of a bulk crystal in our DFT code, 2 runs (3 to 12 atoms): 7 to 13 s each on 16 vCPUs (AMD EPYC, Intel Xeon).", "r²SCAN+rVV10 relaxation of a slab in our DFT code, 3 runs (96 to 195 atoms): 121 to 884 s each on 16 vCPUs (Intel Xeon).", "r²SCAN+rVV10 single point of a slab in our DFT code, 3 runs (96 to 195 atoms): 44 to 244 s each on 16 vCPUs (Intel Xeon)."]}